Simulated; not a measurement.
{"series": "Local modes of N_O–N_O in rhombohedral LaAlO₃, by charge", "what_changes": "the charge", "about": "These values are gathered from the members' own records, and the series may have further members that aren't given here. A pair of members is compared in the methods that have both. The methods disagree on it if two put it in opposite orders, each by more than any stated margin, and it's otherwise too close to tell if one is within that margin. Signs are counted likewise. A percentage is null where the mean size is within the margin. Agreement between methods doesn't show that they're right.", "quantities": [{"quantity": "the harmonic wavenumber of the highest local vibrational mode of the defect's light atoms and their neighbours, in cm⁻¹", "methods_and_checks": ["Plane-wave PAW DFT in VASP, by finite displacements, in cells of 64 to 224 sites. Each method relaxes the defect itself, on one fixed lattice. A mode counts as local only outside the host's phonon bands, so a defect with none may still vibrate faster than one whose mode lies in a gap between them. Another method's value is for the mode that is highest in r²SCAN, though it may not be that method's own highest. It's r²SCAN's value times their ratio, which may be from a smaller cell or fewer k-points. A small v is a vacancy. For modes of heavier atoms, r²SCAN passed a check against 45 measured lines in semiconductors, with none in an oxide. It found no mode for one. Its harmonic values of the rest were 2.0% off on average and 9% at worst, and its changes between defects in one host were 8% off, with the right sign in 269 of the 270 that were over 3%. HSE06 was about 2% off, and PBEsol and RPBE 3 to 4% too low."], "members": [{"member": "0", "note": "In r²SCAN it lies 7% above the host's phonon bands. The light atom with the largest share is N (17%), which is nearest to N at 1.65 Å and Al at 1.86 Å.", "r²SCAN": 820.0, "HSE06": 827.0, "PBEsol": 804.0, "RPBE": 810.0}, {"member": "+1", "note": "In r²SCAN it lies 35% above the host's phonon bands. The light atom with the largest share is N (51%), which is nearest to N at 1.41 Å and Al at 1.96 Å.", "r²SCAN": 1033.0, "HSE06": 1107.0, "PBEsol": 1038.0, "RPBE": 998.0}, {"member": "+2", "note": "In r²SCAN it lies 85% above the host's phonon bands. The light atom with the largest share is N (52%), which is nearest to N at 1.28 Å and Al at 2.08 Å.", "r²SCAN": 1415.0, "HSE06": 1510.0, "PBEsol": 1392.0, "RPBE": 1354.0}, {"member": "+3", "note": "In r²SCAN it lies 143% above the host's phonon bands. The light atom with the largest share is N (52%), which is nearest to N at 1.18 Å and Al at 1.99 Å.", "r²SCAN": 1859.0, "HSE06": 1992.0, "PBEsol": 1798.0, "RPBE": 1768.0}, {"member": "+4", "note": "In r²SCAN it lies 193% above the host's phonon bands. The light atom with the largest share is N (50%), which is nearest to N at 1.12 Å and Al at 2.26 Å. Its form may be metastable in r²SCAN.", "r²SCAN": 2247.0, "HSE06": 2402.0, "PBEsol": 2154.0, "RPBE": 2147.0}], "agreement": {"margin": 10.0, "all methods": {"on_each_member's_sign": {"agree": 5, "disagree": 0}, "on_each_pair's_order": {"agree": 10, "disagree": 0}}, "HSE06 against r²SCAN": {"on_each_member's_sign": {"agree": 5, "disagree": 0}, "on_each_pair's_order": {"agree": 10, "disagree": 0}, "mean_difference": 92.8, "mean_absolute_difference_as_percent_of_the_mean_size": 6.3, "mean_absolute_difference_in_changes_between_members_as_percent_of_their_mean_size": 9.6}, "PBEsol against r²SCAN": {"on_each_member's_sign": {"agree": 5, "disagree": 0}, "on_each_pair's_order": {"agree": 10, "disagree": 0}, "mean_difference": -37.6, "mean_absolute_difference_as_percent_of_the_mean_size": 2.7, "mean_absolute_difference_in_changes_between_members_as_percent_of_their_mean_size": 6.5}, "RPBE against r²SCAN": {"on_each_member's_sign": {"agree": 5, "disagree": 0}, "on_each_pair's_order": {"agree": 10, "disagree": 0}, "mean_difference": -59.4, "mean_absolute_difference_as_percent_of_the_mean_size": 4.0, "mean_absolute_difference_in_changes_between_members_as_percent_of_their_mean_size": 6.4}}}]}